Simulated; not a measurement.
{"formula": "MgRh4Zn8", "space_group": "I4/mmm", "property": "plasma frequency and Fermi velocity", "method": {"name": "r²SCAN", "program": "The DFT code and BoltzTraP2 26.3.1", "known_error": "In our tests on 28 metals, its plasma frequencies missed the measured ones by 13% in the median and were mostly too high, most of all in the magnets Fe and FeSn, at 1.7 and 2.6 times the measured."}, "notes": ["BoltzTraP2 interpolated the bands from 1765 irreducible k-points. The sums over the Fermi surface are at 300 K, without spin–orbit coupling. The plasma frequency is Drude's, unscreened. All electrons are taken to have one mean free path λ, which isn't calculated. Correlations that make electrons heavier are left out."], "values": {"plasma_frequency_eV": 6.22, "rms_fermi_velocity_1e5_m_per_s": 8.88, "resistivity_times_mean_free_path_1e-16_ohm_m2": 11.6, "lowest_plasma_frequency_eV": 4.83, "highest_plasma_frequency_eV": 6.81, "resistivity_times_mean_free_path_along_best_axis_1e-16_ohm_m2": 9.85, "resistivity_times_mean_free_path_along_worst_axis_1e-16_ohm_m2": 18.1}, "structure": {"cell": {"a": 8.378, "c": 5.629}, "sites": [["Mg", "2a", 0, 0, 0], ["Rh", "8f", 0.25, 0.25, 0.25], ["Zn", "8i", 0.3173, 0, 0], ["Zn", "8j", 0.2679, 0.5, 0]], "relaxed_in": "r²SCAN", "starting_structure": "a guess, made by putting other elements into a known structure and scaling its cell"}, "ground_state": {"method": "r²SCAN", "program": "dft", "energy_above_hull_meV_per_atom": 67, "magnetic_order": "none"}, "notes_on_the_results": {"notes": ["The plasma frequency is 6.81 eV in the ab plane and 4.83 along c, with a root mean square of 6.22. On their own k-mesh, these sums have 0.29 states per eV and atom at the Fermi level.", "The resistivity times λ is 9.85 × 10⁻¹⁶ Ω m² in the ab plane and 18.1 along c, with a harmonic mean of 11.6."]}, "run_times": {"this_property": ["r²SCAN single point with band energies (13 atoms, 256 k-points, bands at 46 k-points): 23 s on 4 vCPUs (AMD EPYC).", "r²SCAN single point with band energies, 9 runs (13 atoms, 256 k-points): from 13 s (bands at 120 k-points) to 37 s (bands at 883 k-points) on 16 vCPUs (AMD EPYC), summing to 3.7 min.", "BoltzTraP2, band interpolation and Boltzmann transport, 5 runs (13 atoms, 7 bands): from 6 s (46 irreducible k-points) to 23 s (1,765 irreducible k-points) on 4 vCPUs (AMD EPYC), summing to 58 s.", "Together these used 65 vCPU-minutes."]}}